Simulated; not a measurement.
{"formula": "Fr2Zn3S4", "space_group": "Ibam", "property": "Bader charges", "method": {"name": "r²SCAN+rVV10, with Bader's analysis of the density", "program": "our DFT code", "known_error": "In our tests on over 100 crystals, our DFT code's and VASP's mean charges of an element differed by 0.01 e in the median, and by about 0.3 e at most, in perchlorates, where our DFT code's match a calculation with all the electrons."}, "notes": ["A Bader charge is not an oxidation state: in a salt it's usually smaller, and in an alloy it also counts how the atoms share the space.", "Our own script averages the atoms' charges, and gives any maximum of the density on a bond between two like atoms of a non-metal or metalloid to those atoms.", "The values leave out spin–orbit coupling.", "The remaining notes are on the crystal's structure and ground state.", "Nearly all the compounds of Fr from which the hull is built are copies of like elements' compounds, so a missing competing phase is likelier than usual.", "The gap in r²SCAN+rVV10 is typically 20 to 30% too narrow, by our tests."], "values": {"mean_charges_e": {"Fr": 0.82, "Zn": 0.92, "S": -1.1}, "mean_basin_volumes_Å3": {"Fr": 37.5, "Zn": 13.3, "S": 29.6}}, "structure": {"cell": {"a": 5.83, "b": 11.36, "c": 14.076}, "sites": [["Fr", "8j", 0.2355, 0.3791, 0], ["Zn", "4a", 0, 0, 0.25], ["Zn", "8g", 0, 0.2745, 0.25], ["S", "16k", 0.2204, 0.1333, 0.1587]], "relaxed_in": "r²SCAN+rVV10", "starting_structure": "a guess, made by putting other elements into another crystal's structure, with its cell estimated from like compounds, by learned potentials and a fit to DFT's volumes"}, "ground_state": {"method": "r²SCAN+rVV10", "program": "our DFT code", "energy_above_hull_meV_per_atom": 0, "magnetic_order": "none"}, "run_times": {"this_property": ["Our DFT code, r²SCAN+rVV10 single point with Bader charges (18 atoms, 80 k-points): 19 s on 16 vCPUs (Intel Xeon)."]}}